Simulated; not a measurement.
{"reaction": "IrCl3 + CH3 → IrCl2 + CH3Cl", "what": "Abstraction in the gas: CH3 takes Cl from Ir.", "about": "One reaction of two uncharged molecules in the gas. The first is a precursor for atomic layer or chemical vapour deposition, a fragment of one or the product of its earlier exchanges, and the other a co-reactant, etchant, by-product or radical that it may meet. Such reactions run where doses overlap, and are only analogues of those on a surface. The reaction was listed by rule, so the same pair may react faster in another way, and its molecules may never have been made. Each is taken as a monomer, though some, such as BH3 and many of Al's, dimerise. Formulas show which atoms are joined, and no multiple bonds.", "method": {"program": "PySCF 2.15.1, in Gaussian basis sets with density fitting. Elements beyond Kr have scalar-relativistic core potentials, and lighter ones no relativity.", "search": "The learned potential OrbMol-v2 searched each molecule's shapes, conformers and spins. It sought the path from random guesses with the bonds half made, and by drawing the free molecules together, and followed each saddle down on both sides. Isomers of one complex are taken to interconvert freely.", "structures": "The lowest few forms of each molecule and the lowest path's saddles were relaxed in ωB97X-D3(BJ), in def2-TZVP with def2-SVP on C and H. So were that path's intermediates, and the reactants' complex and the deepest one where the potential binds them by over 34 kJ/mol, in one whole spin. That functional also gave the harmonic vibrations (by finite differences), the dipoles, the Mayer bond orders and the Hirshfeld charges, whose free atoms are spherical, spin-restricted Hartree–Fock ones.", "energies": "Single points on those structures in def2-TZVPD, with no counterpoise correction. ωB97M-V is the main method, and each molecule has the spin that is lowest in it. Open shells are unrestricted, and so is a singlet saddle, pair's complex or molecule with a partly filled d shell, where ωB97X-D3(BJ) finds that lower. Those states were tested for stability only in that functional, from which the others start. The d⁰ molecules of Cr, Ru and Os were tested too, unless a doubt says otherwise, but are taken as open shells only where all four functionals prefer that by 8 kJ/mol or more, since exact exchange favours it. Other singlet molecules are restricted and untested. r²SCAN has no exact exchange, and usually puts barriers too low. Spin–orbit coupling is left out, but for the levels of free O, OH and halogen atoms, which are from separate first-order PBE0 runs in our DFT code.", "CCSD(T)": "On restricted Hartree–Fock orbitals with a frozen core, in def2-TZVPP, plus MP2's change on going to def2-QZVPP. It isn't extrapolated to a complete basis. Transition metals' outer s and p shells, and the d shells of Ga to Br and In to I, are correlated in these valence bases with no counterpoise correction, which overbinds their saddles and complexes (by up to 26 kJ/mol, or 39%, in a few tests in MP2).", "thermal_terms": "Ideal gases at 1 bar, of rigid rotors with unscaled harmonic vibrations, each in one conformer. The entropy of modes under about 100 cm⁻¹ is damped by Grimme's formula. All the methods share these terms.", "rates": "Transition-state theory from the free reactants over each saddle, with Eckart's tunnelling. That is in series with their meeting, as hard spheres 5 Å across, and with the products' parting, by detailed balance with such a meeting (or for a single product, with its falling apart at kT/h). They're forward rates, in the limit of high pressure, with any complex in a steady state. An error of 10 kJ/mol changes one eightfold at 300 °C. The shared entropies' error can be tenfold too, and isn't in the spread."}, "known_errors": ["Against measurements on small molecules, ωB97M-V missed three of our five marks. Its reaction enthalpies are off by 7 kJ/mol on average (8%) in 27 cases with no transition metal, which passed, and by 20 (24%) in 14 with one, which missed. Its 16 rates of abstraction are off threefold on average, which passed. Its 12 other rates are off twentyfold, and their changes between like cases by 106%, which missed. The worst are its only two of transition metals: Ti(NMe2)4 with NH3 is ten million times too slow, for no known reason, and Fe(CO)4 with H2, which changes spin, 20,000 times too fast. Its 20 activation energies are off by 7 kJ/mol (42%), which missed. In that order CCSD(T), which lacks that Ti case, is off by 6%, 16%, elevenfold, eightfold and 21%. Four more cases have no calculated rate. Nearly all the rates are of silanes and germanes, and none is of Mo, W, Ru, Rh or Ir, nor of an exchange between centres, a silylation, an addition to an oxo or a transfer of O.", "In 47 random cases with a rate, most of them small, a separate search from other random starts gave one over ten times higher in 1 (2%), by 300,000 times, and over ten times lower in 2.", "DFT refines only the potential's lowest saddle for a stage, unless that fails. "], "molecules": {"IrCl3": {"spin": "triplet", "other_spins_over_it_kJ_mol": {"singlet": {"ωB97M-V": 14.1, "PW6B95-D3(BJ)": 18.3, "PBE0-D3(BJ)": 24.4, "r²SCAN-D4": 32.8}}, "reacting_bonds": ["Ir–Cl 2.18 Å, order 1.14"], "charges_e": ["Ir +0.28"], "dipole_D": 1.08, "symmetry_number": 2}, "CH3": {"spin": "doublet", "dipole_D": 0.0, "symmetry_number": 6}, "IrCl2": {"spin": "quartet", "charges_e": ["Ir +0.27"], "dipole_D": 0.01, "symmetry_number": 2}, "CH3Cl": {"spin": "singlet", "reacting_bonds": ["C–Cl 1.77 Å, order 0.97"], "charges_e": ["C -0.08"], "dipole_D": 1.95, "symmetry_number": 3}}, "reaction_enthalpy_at_298_K_kJ_mol": {"ωB97M-V": -132.1, "PW6B95-D3(BJ)": -110.7, "PBE0-D3(BJ)": -105.1, "r²SCAN-D4": -76.1, "CCSD(T)": -103.0, "range": "56.0 kJ/mol, 53% of their mean size", "signs": "agree"}, "of_which_zero_point_kJ_mol": 18.4, "reaction_entropy_at_298_K_J_mol_K": -17.4, "ωB97M-V_reaction_free_energy_at_1_bar_kJ_mol": {"100 °C": -125.4, "200 °C": -123.0, "300 °C": -120.3, "400 °C": -117.5}, "paths": [{"whole_spin": "quartet", "tries": 264, "path": "The lowest found. A lower one may exist.", "stages": [{"saddle_between": "the reactants' complex and the products' complex, by descents in DFT", "imaginary_mode_cm-1": "459i", "enthalpy_over_the_free_reactants_at_298_K_kJ_mol": {"ωB97M-V": -2.6, "PBE0-D3(BJ)": -1.0, "r²SCAN-D4": 9.6, "CCSD(T)": 9.1, "range": "12.2 kJ/mol, of values near zero", "signs": "differ"}, "of_which_zero_point_kJ_mol": 12.1, "entropy_at_298_K_J_mol_K": -142.6, "parting": ["Ir–Cl 2.42 Å, order 0.59"], "forming": ["C–Cl 2.12 Å, order 0.57"], "other_bonds_between_the_two": ["Ir–C 2.10 Å, order 0.58", "Ir–H 1.88 Å, order 0.25"], "charge_on_the_first_reactants_atoms_e": -0.23, "spin_on_them": 2.81, "structure_Å": "Ir 0.00 0.00 0.00; Cl 1.01 1.93 -0.68; Cl -2.36 -0.11 -0.50; Cl 0.88 -1.96 0.75; C -1.53 0.53 1.34; H -1.98 1.52 1.34; H -0.41 0.64 1.72; H -2.03 -0.21 1.97"}], "lowest_complexes_found": [{"what": "the reactants' complex", "enthalpy_over_the_free_reactants_at_298_K_kJ_mol": {"ωB97M-V": -172.9, "PW6B95-D3(BJ)": -176.6, "PBE0-D3(BJ)": -183.1, "r²SCAN-D4": -189.7, "range": "16.8 kJ/mol, 9% of their mean size", "signs": "agree"}, "entropy_at_298_K_J_mol_K": -149.9, "parting": ["Ir–Cl 2.21 Å, order 1.08"], "forming": ["C–Cl 3.00 Å, order 0.04"], "other_bonds_between_the_two": ["Ir–C 2.06 Å, order 0.95"], "charge_on_the_first_reactants_atoms_e": 0.0, "spin_on_them": 2.89}]}], "rates": {"°C": [100, 200, 300, 400], "log10_rate_constant_cm3_per_molecule_and_s": {"ωB97M-V": [-13.6, -13.6, -13.6, -13.6], "PBE0-D3(BJ)": [-13.8, -13.8, -13.7, -13.7], "r²SCAN-D4": [-15.3, -14.9, -14.7, -14.5], "CCSD(T)": [-15.2, -14.9, -14.6, -14.5], "range": [1.7, 1.3, 1.1, 0.9]}, "ωB97M-V_log10_chance_per_collision": [-4.3, -4.4, -4.5, -4.5], "ωB97M-V_limited_at_300_°C_by": "a saddle", "ωB97M-V_tunnelling_factor_at_the_highest_saddle": [1.1, 1.0, 1.0, 1.0]}, "doubts": ["An open 5d shell has strong spin–orbit coupling, which is left out, and can move these energies by tens of kJ/mol.", "Some of these results are doubtful; see the notes after them."], "notes_on_the_results": {"doubts": ["The quartet saddle didn't converge in PW6B95-D3(BJ).", "Its highest saddle lies below the free reactants in electronic energy, where transition-state theory overstates the rate. No barrier was sought on the way into the complex before it."]}, "run_times": ["search over shapes, conformers and spins, with the learned potential OrbMol-v2, 4 runs (3 to 5 atoms): 11 to 19 s each on 4 vCPUs (AMD EPYC, Intel Xeon).", "ωB97X-D3(BJ) relaxations and vibrations, and single points in four functionals, in PySCF, 2 runs (3 to 4 atoms): 392 to 2,136 s each on 16 vCPUs (AMD EPYC).", "ωB97X-D3(BJ) relaxations and vibrations, and single points in four functionals, in PySCF, 2 runs (4 to 5 atoms): 17 to 38 s each on 4 vCPUs (AMD EPYC).", "search for a reaction's path, with the learned potential OrbMol-v2, 2 runs (8 atoms): 97 to 288 s each on 16 vCPUs (AMD EPYC, Intel Xeon).", "ωB97X-D3(BJ) saddle search and vibrations, and single points in four functionals, in PySCF (8 atoms): 2,175 s on 8 vCPUs (AMD EPYC).", "ωB97X-D3(BJ) relaxation of a complex, its vibrations, and single points in four functionals, in PySCF (8 atoms): 791 s on 8 vCPUs (AMD EPYC).", "CCSD(T) in a triple-zeta basis, and MP2 in that and a quadruple-zeta one, in PySCF (8 atoms): 3,407 s on 16 vCPUs (Intel Xeon).", "CCSD(T) in a triple-zeta basis, and MP2 in that and a quadruple-zeta one, in PySCF, 2 runs (3 to 4 atoms): 158 to 628 s each on 8 vCPUs (AMD EPYC).", "CCSD(T) in a triple-zeta basis, and MP2 in that and a quadruple-zeta one, in PySCF, 2 runs (4 to 5 atoms): 11 to 18 s each on 4 vCPUs (AMD EPYC)."]}